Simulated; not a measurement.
{"material": "Pnma Sr₂Si(001) on P-3m1 Sm₂O₂S(01-11)", "family": "junctions of semiconductors and insulators", "design": {"substrate": "Sm2O2S", "film": "Sr2Si", "fit": 1}, "method": "One abrupt interface between two stoichiometric slabs in vacuum, at 0 K, with the film strained to the substrate. Indices are on the axes of each space group's standard setting. Each crystal was relaxed beforehand in r²SCAN+rVV10 in VASP. The learned potential PET-MAD ranked its faces and endings, and with D3 chose the arrangement, and but for magnetic metals and some other magnets set the film's thinning and inner displacements and each slab's far face, which DFT holds as they are. r²SCAN+rVV10 in our DFT code (PAW, 480 eV, dipole correction) relaxed up to 6 Å on each side of the interface, and the same atoms of each slab alone, for up to three pairs of endings. The values are those of the pair with the highest work of separation less the cost of its two cuts, which is the potential's less what the bare slabs gain in DFT. Band edges are those of the unstrained bulk crystals in HSE06, plus any spin–orbit shift from r²SCAN in VASP, lined up by the atoms' potentials in each slab's middle, and followed to the interface along any field there.", "check_against_measurements": {"summary": "The valence offsets were compared with published measurements on 103 pairs, whatever face was measured, and the conduction offsets on 40, many of them derived from measured gaps. They were 0.91 and 0.93 eV off (root mean square). Half of the valence offsets were within 0.38 eV, but 19 missed by over 1 eV, and the worst by 3.9 eV. Sorted afterwards, those with a face that is said to be made neutral by a partly filled plane, or with a warning of a field, did no better than predicting no change, and those with a gap of over 6 eV were about 1.2 eV off. The work and the dipole are unchecked. About a fifth of the library was added after this comparison: most of its magnets, ordered alloys and semimetals, every crystal of over 24 atoms, and those with Pr, Nd or a noble gas.", "properties": {"valence offset": {"bar": "missed, with a mean error in a change of 0.92 eV, against a bar of 0.35 and 1.76 for predicting no change", "least_change_taken_as_resolved": "0.95 eV"}, "conduction offset": {"bar": "missed, with a mean error in a change of 0.70 eV, against a bar of 0.35 and 1.42 for predicting no change", "least_change_taken_as_resolved": "0.95 eV"}}}, "known_limit": "Where our DFT code holds a lanthanide's 4f shell in the core, it uses pslibrary's PAW files with an added f projector. That projector was set by agreement with VASP, so a repeat in VASP isn't wholly independent.", "warnings": ["The 4f electrons of Sm are held in the core, as for a trivalent atom, by pslibrary's PAW files with an added f projector that was set by agreement with VASP.", "Nothing tests how far the two crystals would react in time, or whether this interface could be grown. Other faces, endings or oxygen contents can give very different values."], "caution": "Some of these results are doubtful; see the notes after them.", "substrate": {"formula": "Sm2O2S", "space_group": "P-3m1", "lattice_lengths_A": [3.892, 3.892, 6.72], "face": "(01-11)", "cells_in_the_ending": 1, "outer_planes_before_relaxing": "O, SmS at 0.8 Å, Sm at 1.0 Å, O at 1.8 Å", "on_the_relaxed_bare_face": "each element's outermost atom lies at a depth of 0.0 Å for O, 0.6 Å for Sm and 0.6 Å for S", "hse06_gap_eV": 3.93, "r2scan_rvv10_gap_without_spin_orbit_coupling_eV": 3.23, "spin_orbit_coupling_included": true, "bare_ionisation_energy_eV": 5.82, "bare_electron_affinity_eV": 1.89}, "film": {"formula": "Sr2Si", "space_group": "Pnma", "lattice_lengths_A": [8.091, 5.12, 9.56], "face": "(001)", "cells_in_the_ending": 1, "outer_planes_before_relaxing": "Sr, SrSi at 0.8 Å, SrSi at 2.5 Å", "on_the_relaxed_bare_face": "each element's outermost atom lies at a depth of 0.0 Å for Sr and 0.8 Å for Si", "note": "The lattice lengths are the unstrained crystal's, and the bare levels the strained film's.", "hse06_gap_eV": 0.79, "r2scan_rvv10_gap_without_spin_orbit_coupling_eV": 0.59, "spin_orbit_coupling_included": true, "bare_ionisation_energy_eV": 2.64, "bare_electron_affinity_eV": 1.85}, "fit": "3 cells of Sr₂Si(001) on 4 of Sm₂O₂S(01-11), with [100] along [2-1-10], in 117.0 Å² and 210 atoms; the film is strained by −2.1% and −3.8% in the plane and +2.1% along its normal", "values": {"valence_offset_eV": 2.6, "conduction_offset_eV": -0.55, "work_of_separation_J_per_m2": 0.64, "shortest_distance_across_A": 2.38, "interface_dipole_eV": -0.58, "alignment": "straddling (type I), with the lower conduction edge in Sr₂Si and the higher valence edge in Sr₂Si"}, "standard_errors": {}, "definitions": {"valence_offset_eV": "The film's valence edge less the substrate's.", "conduction_offset_eV": "The film's conduction edge less the substrate's.", "work_of_separation_J_per_m2": "The energy to part the interface into two relaxed slabs, with the film still strained.", "shortest_distance_across_A": "The shortest distance between an atom of the substrate and one of the film.", "interface_dipole_eV": "How far joining raises the film's levels against the substrate's, from where a common vacuum level puts them."}, "search": ["the learned potential PET-MAD, with D3's dispersion, relaxed 32 placings, and has a work of separation of 0.73 J/m² for this one", "Sm₂O₂S ends, before relaxing and in one cell of its face, in O, SmS at 0.8 Å, Sm at 1.0 Å, O at 1.8 Å", "Sr₂Si ends, before relaxing and in one cell of its face, in Sr, SrSi at 0.8 Å, SrSi at 2.5 Å", "the potential has no spin, and was given Y in place of Sm"], "other_endings": [], "bonding": "shortest distance across 2.38 Å (Sr–O, the film's atom first); contacts within 1.17 times their covalent radii and 0.7 Å of both atoms' shortest: Sr–O 1.7 per nm² at 2.38–2.41 Å, Sr–S 4.3 per nm² at 2.97–3.34 Å, Sr–Sm 2.6 per nm² at 3.27–3.92 Å, Si–Sm 2.6 per nm² at 3.35–3.47 Å", "structure": {"cell_A": [[-7.784, 0.0, 0.0], [0.0, -15.036, 0.0], [0.0, 0.0, 56.0]], "symbols": "O Sm S Sm O O Sm S Sm O O Sm S Sm O O Sm S Sm O O Sm S Sm O O Sm S Sm O O Sm S Sm O O Sm S Sm O O Sm S Sm O O Sm S Sm O O Sm S Sm O O Sm S Sm O O Sm S Sm O O Sm S Sm O O Sm S Sm O O Sm S Sm O O Sm S Sm O O Sm S Sm O O Sm S Sm O O Sm S Sm O O Sm S Sm O O Sm S Sm O O Sm S Sm O O Sm S Sm O Sr Si Sr Sr Si Sr Sr Si Sr Sr Si Sr Sr Si Sr Sr Si Sr Sr Si Sr Sr Si Sr Sr Si Sr Sr Si Sr Sr Si Sr Sr Si Sr Sr Si Sr Sr Si Sr Sr Si Sr Sr Si Sr Sr Si Sr Sr Si Sr Sr Si Sr Sr Si Sr Sr Si Sr Sr Si Sr Sr Si Sr Sr Si Sr Sr Si Sr Sr Si Sr Sr Si Sr Sr Si Sr Sr Si Sr Sr Si Sr", "substrate_atoms": 120, "positions_from_the_learned_potential_A": [[-1.95, -4.25, 7.56], [-3.89, -5.22, 8.1], [-1.94, -7.6, 8.1], [-1.95, -2.24, 8.49], [-3.89, -3.2, 9.17], [-3.89, -5.79, 10.26], [-1.95, -6.81, 10.91], [-1.95, -1.51, 11.14], [-3.89, -3.73, 11.31], [-1.94, -4.73, 11.97], [-1.95, -7.27, 13.12], [-1.95, -0.79, 13.85], [-3.89, -2.98, 14.01], [-1.95, -5.18, 14.16], [-3.89, -6.22, 14.9], [-1.95, -1.26, 16.13], [-3.89, -2.3, 16.86], [-1.95, -4.5, 17.02], [-3.89, -6.69, 17.18], [-3.89, -0.21, 17.91], [-3.89, -2.76, 19.1], [-1.97, -3.73, 19.76], [-3.91, -5.99, 19.99], [-3.91, -0.68, 20.08], [-1.96, -1.64, 20.85], [-1.99, -4.23, 21.96], [-3.88, -5.18, 22.67], [-5.93, -7.28, 23.47], [-2.07, -2.15, 23.04], [-4.01, -3.12, 23.49], [-0.0, -11.77, 7.56], [-1.95, -12.74, 8.1], [-7.78, -0.08, 8.1], [-0.0, -9.75, 8.49], [-1.95, -10.72, 9.17], [-1.94, -13.31, 10.26], [-0.0, -14.33, 10.91], [-0.0, -9.03, 11.14], [-1.94, -11.25, 11.31], [-7.78, -12.24, 11.97], [-0.0, -14.79, 13.12], [-7.78, -8.31, 13.85], [-1.95, -10.5, 14.01], [-0.0, -12.7, 14.16], [-1.95, -13.74, 14.9], [-0.0, -8.78, 16.13], [-1.95, -9.82, 16.86], [-0.0, -12.01, 17.02], [-1.95, -14.21, 17.18], [-1.95, -7.73, 17.91], [-1.94, -10.28, 19.1], [-7.75, -11.28, 19.67], [-1.94, -13.5, 19.91], [-1.93, -8.21, 20.1], [-7.7, -9.2, 20.73], [-7.66, -11.85, 21.82], [-1.96, -12.71, 22.46], [-3.99, -14.93, 23.0], [-7.7, -9.86, 22.81], [-1.87, -10.64, 22.99], [-5.84, -4.25, 7.56], [-0.0, -5.22, 8.1], [-5.84, -7.6, 8.1], [-5.84, -2.24, 8.49], [-0.0, -3.2, 9.17], [-7.78, -5.79, 10.26], [-5.84, -6.81, 10.91], [-5.84, -1.51, 11.14], [-7.78, -3.73, 11.31], [-5.84, -4.73, 11.97], [-5.84, -7.27, 13.12], [-5.84, -0.79, 13.85], [0.0, -2.98, 14.01], [-5.84, -5.18, 14.16], [-7.78, -6.22, 14.9], [-5.84, -1.26, 16.13], [-7.78, -2.3, 16.86], [-5.84, -4.5, 17.02], [-0.0, -6.69, 17.18], [-7.78, -0.21, 17.91], [-0.04, -2.77, 19.1], [-5.85, -3.78, 19.7], [-0.01, -5.99, 19.95], [-0.03, -0.69, 20.07], [-5.87, -1.68, 20.72], [-5.89, -4.3, 21.89], [-0.07, -5.22, 22.57], [-1.89, -7.47, 22.87], [-5.89, -2.26, 22.81], [-0.02, -3.18, 23.59], [-3.89, -11.77, 7.56], [-5.84, -12.74, 8.1], [-3.89, -0.08, 8.1], [-3.89, -9.75, 8.49], [-5.84, -10.72, 9.17], [-5.84, -13.31, 10.26], [-3.89, -14.33, 10.91], [-3.89, -9.03, 11.14], [-5.84, -11.25, 11.31], [-3.89, -12.24, 11.97], [-3.89, -14.79, 13.12], [-3.89, -8.31, 13.85], [-5.84, -10.5, 14.01], [-3.89, -12.7, 14.16], [-5.84, -13.74, 14.9], [-3.89, -8.78, 16.13], [-5.84, -9.82, 16.86], [-3.89, -12.01, 17.02], [-5.84, -14.21, 17.18], [-5.84, -7.73, 17.91], [-5.81, -10.28, 19.06], [-3.89, -11.25, 19.7], [-5.83, -13.52, 19.88], [-5.81, -8.19, 20.04], [-3.93, -9.18, 20.81], [-3.93, -11.8, 21.86], [-5.77, -12.8, 22.5], [-7.74, -14.88, 23.05], [-3.8, -9.77, 22.96], [-5.79, -10.81, 23.69], [-7.78, -0.79, 48.44], [-6.21, -3.3, 47.59], [-3.12, -3.3, 47.69], [-5.33, -0.79, 45.96], [-2.19, -0.79, 45.84], [-0.23, -3.29, 45.05], [-4.08, -3.3, 43.65], [-6.11, -0.81, 42.91], [-1.51, -0.79, 42.64], [-6.85, -3.31, 41.14], [-2.24, -3.29, 40.86], [-4.31, -0.81, 40.15], [-0.42, -0.81, 38.74], [-6.13, -3.3, 38.03], [-2.95, -3.32, 37.76], [-5.39, -0.79, 36.25], [-2.22, -0.81, 35.98], [-0.15, -3.29, 35.27], [-4.05, -3.29, 33.86], [-6.11, -0.81, 33.15], [-1.51, -0.79, 32.88], [-6.85, -3.31, 31.37], [-2.24, -3.29, 31.09], [-4.26, -0.8, 30.29], [-0.27, -0.81, 29.01], [-6.07, -3.33, 28.31], [-3.05, -3.31, 28.08], [-4.98, -0.73, 26.1], [-2.07, -0.87, 26.55], [-0.33, -3.32, 25.97], [-7.78, -10.82, 48.44], [-6.21, -13.32, 47.59], [-3.12, -13.32, 47.69], [-5.33, -10.82, 45.96], [-2.19, -10.82, 45.84], [-0.23, -13.32, 45.05], [-4.08, -13.33, 43.65], [-6.11, -10.83, 42.91], [-1.51, -10.81, 42.64], [-6.85, -13.34, 41.14], [-2.24, -13.32, 40.86], [-4.31, -10.83, 40.15], [-0.42, -10.84, 38.74], [-6.13, -13.32, 38.03], [-2.95, -13.34, 37.76], [-5.39, -10.82, 36.25], [-2.22, -10.83, 35.98], [-0.15, -13.31, 35.27], [-4.05, -13.32, 33.86], [-6.11, -10.83, 33.15], [-1.51, -10.81, 32.88], [-6.85, -13.34, 31.37], [-2.24, -13.32, 31.09], [-4.29, -10.82, 30.32], [-0.33, -10.81, 28.87], [-6.08, -13.35, 28.18], [-2.99, -13.28, 27.99], [-5.4, -10.81, 26.18], [-2.13, -10.83, 26.17], [-0.37, -13.6, 25.74], [-7.78, -5.8, 48.44], [-6.21, -8.31, 47.59], [-3.12, -8.31, 47.69], [-5.33, -5.8, 45.96], [-2.19, -5.81, 45.84], [-0.23, -8.31, 45.05], [-4.08, -8.31, 43.65], [-6.11, -5.82, 42.91], [-1.51, -5.8, 42.64], [-6.85, -8.33, 41.14], [-2.24, -8.31, 40.86], [-4.31, -5.82, 40.15], [-0.42, -5.82, 38.74], [-6.13, -8.31, 38.03], [-2.95, -8.33, 37.76], [-5.39, -5.8, 36.25], [-2.22, -5.82, 35.98], [-0.15, -8.3, 35.27], [-4.05, -8.3, 33.86], [-6.11, -5.82, 33.15], [-1.51, -5.8, 32.88], [-6.85, -8.33, 31.37], [-2.24, -8.31, 31.09], [-4.29, -5.81, 30.32], [-0.37, -5.85, 29.0], [-6.15, -8.32, 28.24], [-3.03, -8.38, 27.98], [-5.27, -5.94, 26.32], [-2.22, -5.74, 26.43], [-0.55, -8.01, 25.55]], "relaxed_positions_A": [[-1.95, -4.25, 7.56], [-3.89, -5.22, 8.1], [-1.94, -7.6, 8.1], [-1.95, -2.24, 8.49], [-3.89, -3.2, 9.17], [-3.89, -5.79, 10.26], [-1.95, -6.81, 10.91], [-1.95, -1.51, 11.14], [-3.89, -3.73, 11.31], [-1.94, -4.73, 11.97], [-1.95, -7.27, 13.12], [-1.95, -0.79, 13.85], [-3.89, -2.98, 14.01], [-1.95, -5.18, 14.16], [-3.89, -6.22, 14.9], [-1.95, -1.26, 16.13], [-3.89, -2.3, 16.86], [-1.95, -4.5, 17.02], [-3.89, -6.69, 17.18], [-3.89, -0.21, 17.91], [-3.89, -2.76, 19.14], [-1.96, -3.79, 19.89], [-3.87, -6.0, 20.08], [-3.9, -0.68, 20.2], [-1.96, -1.7, 20.98], [-1.97, -4.27, 22.15], [-3.85, -5.28, 22.91], [-5.89, -7.37, 23.68], [-2.04, -2.18, 23.29], [-4.0, -3.21, 23.8], [-0.0, -11.77, 7.56], [-1.95, -12.74, 8.1], [-7.78, -0.08, 8.1], [-0.0, -9.75, 8.49], [-1.95, -10.72, 9.17], [-1.94, -13.31, 10.26], [-0.0, -14.33, 10.91], [-0.0, -9.03, 11.14], [-1.94, -11.25, 11.31], [-7.78, -12.24, 11.97], [0.0, -14.79, 13.12], [-7.78, -8.31, 13.85], [-1.95, -10.5, 14.01], [0.0, -12.7, 14.16], [-1.95, -13.74, 14.9], [0.0, -8.78, 16.13], [-1.95, -9.82, 16.86], [0.0, -12.01, 17.02], [-1.95, -14.21, 17.18], [-1.95, -7.73, 17.91], [-1.94, -10.28, 19.11], [-7.79, -11.31, 19.86], [-1.96, -13.54, 20.01], [-1.94, -8.3, 20.3], [-7.64, -9.2, 20.87], [-7.63, -11.94, 22.08], [-1.99, -12.71, 22.68], [-3.97, -15.05, 23.19], [-7.78, -9.88, 23.03], [-1.94, -10.52, 22.07], [-5.84, -4.25, 7.56], [-0.0, -5.22, 8.1], [-5.84, -7.6, 8.1], [-5.84, -2.24, 8.49], [0.0, -3.2, 9.17], [-7.78, -5.79, 10.26], [-5.84, -6.81, 10.91], [-5.84, -1.51, 11.14], [-7.78, -3.73, 11.31], [-5.84, -4.73, 11.97], [-5.84, -7.27, 13.12], [-5.84, -0.79, 13.85], [0.0, -2.98, 14.01], [-5.84, -5.18, 14.16], [-7.78, -6.22, 14.9], [-5.84, -1.26, 16.13], [-7.78, -2.3, 16.86], [-5.84, -4.5, 17.02], [0.0, -6.69, 17.18], [-7.78, -0.21, 17.91], [-0.03, -2.76, 19.14], [-5.84, -3.84, 19.82], [-0.03, -6.0, 20.05], [-0.02, -0.67, 20.19], [-5.86, -1.74, 20.87], [-5.86, -4.35, 22.06], [-0.05, -5.31, 22.8], [-1.87, -7.52, 23.09], [-5.88, -2.27, 23.04], [0.0, -3.27, 23.85], [-3.89, -11.77, 7.56], [-5.84, -12.74, 8.1], [-3.89, -0.08, 8.1], [-3.89, -9.75, 8.49], [-5.84, -10.72, 9.17], [-5.84, -13.31, 10.26], [-3.89, -14.33, 10.91], [-3.89, -9.03, 11.14], [-5.84, -11.25, 11.31], [-3.89, -12.24, 11.97], [-3.89, -14.79, 13.12], [-3.89, -8.31, 13.85], [-5.84, -10.5, 14.01], [-3.89, -12.7, 14.16], [-5.84, -13.74, 14.9], [-3.89, -8.78, 16.13], [-5.84, -9.82, 16.86], [-3.89, -12.01, 17.02], [-5.84, -14.21, 17.18], [-5.84, -7.73, 17.91], [-5.82, -10.29, 19.11], [-3.88, -11.28, 19.89], [-5.84, -13.55, 20.01], [-5.83, -8.15, 20.13], [-4.01, -9.16, 20.93], [-4.03, -11.88, 22.09], [-5.8, -12.89, 22.84], [-7.79, -15.0, 23.18], [-3.79, -9.76, 23.14], [-5.8, -10.82, 23.93], [-7.68, -0.89, 48.56], [-6.11, -3.39, 47.72], [-3.02, -3.39, 47.81], [-5.23, -0.89, 46.09], [-2.09, -0.89, 45.97], [-0.13, -3.39, 45.18], [-3.98, -3.4, 43.77], [-6.01, -0.91, 43.04], [-1.41, -0.88, 42.77], [-6.75, -3.41, 41.26], [-2.14, -3.39, 40.99], [-4.21, -0.91, 40.28], [-0.32, -0.91, 38.87], [-6.03, -3.4, 38.16], [-2.85, -3.41, 37.89], [-5.29, -0.89, 36.38], [-2.12, -0.9, 36.11], [-0.05, -3.39, 35.4], [-3.95, -3.39, 33.99], [-6.01, -0.91, 33.28], [-1.41, -0.88, 33.0], [-6.75, -3.41, 31.5], [-2.14, -3.39, 31.22], [-4.17, -0.88, 30.44], [-0.22, -0.9, 29.22], [-6.0, -3.43, 28.48], [-3.0, -3.41, 28.26], [-4.89, -0.87, 26.28], [-2.01, -0.94, 26.76], [-0.29, -3.4, 26.21], [-7.68, -10.91, 48.56], [-6.11, -13.42, 47.72], [-3.02, -13.42, 47.81], [-5.23, -10.91, 46.09], [-2.09, -10.91, 45.97], [-0.13, -13.42, 45.18], [-3.98, -13.42, 43.77], [-6.01, -10.93, 43.04], [-1.41, -10.91, 42.77], [-6.75, -13.44, 41.26], [-2.14, -13.42, 40.99], [-4.21, -10.93, 40.28], [-0.32, -10.93, 38.87], [-6.03, -13.42, 38.16], [-2.85, -13.44, 37.89], [-5.29, -10.91, 36.38], [-2.12, -10.93, 36.11], [-0.05, -13.41, 35.4], [-3.95, -13.41, 33.99], [-6.01, -10.93, 33.28], [-1.41, -10.91, 33.0], [-6.75, -13.44, 31.5], [-2.14, -13.42, 31.22], [-4.22, -10.92, 30.59], [-0.21, -10.93, 29.01], [-6.0, -13.41, 28.3], [-2.91, -13.31, 28.07], [-5.37, -10.89, 26.3], [-1.96, -10.97, 25.68], [-0.28, -13.75, 25.85], [-7.68, -5.9, 48.56], [-6.11, -8.41, 47.72], [-3.02, -8.41, 47.81], [-5.23, -5.9, 46.09], [-2.09, -5.9, 45.97], [-0.13, -8.4, 45.18], [-3.98, -8.41, 43.77], [-6.01, -5.92, 43.04], [-1.41, -5.9, 42.77], [-6.75, -8.42, 41.26], [-2.14, -8.4, 40.99], [-4.21, -5.92, 40.28], [-0.32, -5.92, 38.87], [-6.03, -8.41, 38.16], [-2.85, -8.43, 37.89], [-5.29, -5.9, 36.38], [-2.12, -5.92, 36.11], [-0.05, -8.4, 35.4], [-3.95, -8.4, 33.99], [-6.01, -5.92, 33.28], [-1.41, -5.9, 33.0], [-6.75, -8.42, 31.5], [-2.14, -8.4, 31.22], [-4.21, -5.91, 30.49], [-0.33, -5.94, 29.2], [-6.06, -8.46, 28.37], [-2.94, -8.54, 28.07], [-5.21, -6.0, 26.52], [-2.15, -5.86, 26.6], [-0.4, -8.08, 25.73]], "largest_force_eV_per_A": 0.013}, "notes_on_the_results": {"warnings": ["The joined cell has rearranged, moving an atom of O in Sm₂O₂S by 1.9 Å, and another search could end elsewhere."]}, "run_times": ["structure search with the learned potential PET-MAD and D3 (210 atoms): 263 s on 16 vCPUs (Intel Xeon).", "r²SCAN+rVV10 potentials and edges of a bulk crystal in our DFT code, 2 runs (5 to 12 atoms): 6 to 7 s each on 16 vCPUs (AMD EPYC).", "HSE06 band edges of a bulk crystal in our DFT code (5 atoms): 22 s on 16 vCPUs (AMD EPYC).", "HSE06 band edges of a bulk crystal in our DFT code (12 atoms): 10 s on 16 vCPUs (AMD EPYC).", "r²SCAN+rVV10 relaxation of a slab in our DFT code, 2 runs (120 to 210 atoms): 249 to 2,681 s each on 16 vCPUs (Intel Xeon).", "r²SCAN+rVV10 single point of a slab in our DFT code (210 atoms): 319 s on 60 vCPUs (Intel Xeon).", "r²SCAN+rVV10 single point of a slab in our DFT code (120 atoms): 70 s on 16 vCPUs (Intel Xeon).", "r²SCAN+rVV10 relaxation of a slab in our DFT code (90 atoms): 455 s on 16 vCPUs (Intel Xeon).", "r²SCAN+rVV10 single point of a slab in our DFT code (90 atoms): 480 s on 16 vCPUs (Intel Xeon)."]}